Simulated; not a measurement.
{"property": "how strain changes a point defect's energies", "host": "zinc-blende ZnTe", "formula": "ZnTe", "defect": "Cl on a site of Te paired with an interstitial H", "symbol": "Cl_Te–H_i", "method": "Plane-wave PAW DFT, in a supercell of 256 sites with one k-point away from Γ, Gaussian smearing of 0.01 eV and no symmetry, at 0 K and without vibrations, dispersion or spin–orbit coupling. Each charge starts from its own lowest site, structure and spin, which a search of many sites, rebonded shapes and random moves had found in r²SCAN and HSE06, without strain and with an older build. HSE06 relaxed the atoms to 0.005 eV/Å without strain, and to 0.01 at each strain of the series. DD-r²SCAN and r²SCAN each moved the atoms again, without strain. Each method has its own lattice and elastic constants, and its cutoff's middle is 510 eV in HSE06, 570 eV in DD-r²SCAN and 570 eV in r²SCAN. DD-r²SCAN is a dielectric-dependent global hybrid on r²SCAN, whose 12.7% of exact exchange is the inverse of r²SCAN's optical permittivity. G₀W₀ gives only the slope of the host's gap, on r²SCAN's orbitals and lattice and among 6×6×6 k-points. Each relaxed cell was searched for lower electronic states. A strained one starts from the unstrained structure and magnetic order, so another form may come lower under strain. Dipoles come from the stress less the perfect supercell's, averaged over the defect's own symmetry. Charged formation energies have Kumagai and Oba's correction, with r²SCAN's static permittivity and its slope in the strain. Their dipoles take the band edge's own slope, in place of the program's estimated offset.", "known_error": "Against measurements, and as a share of their mean size, HSE06 missed the volumes of 12 dopants in Si, Ge, GaAs and diamond by 20% on average, the pressure shifts of 16 levels in Si, Ge, GaAs and InP by 19%, and the traceless dipoles of 6 defects in Si and diamond by 26%, with every clear sign right. Most of those levels' shifts are largely the band's own. No other host was checked, and so no oxide or nitride.", "definitions": "Strain and stress are positive in tension. The conventional cell's a lies along x and its b in the plane of x and y, and tensors are listed as xx, yy, zz, yz, xz and xy. The elastic dipole is minus the formation energy's slope in the strain, with the atoms' chemical potentials fixed. The relaxation volume is that energy's slope in the pressure, where 1 Å³ is 6.24 meV/GPa. It's the crystal's change of volume at a fixed number of sites. An atom's listed neighbours are only its nearest, and may leave out bonds that are over about a tenth longer. A charged defect's values depend on where its electrons go, and have the Fermi level tied to the valence band's top unless they name the conduction band. Where a strain splits either edge, dipoles and slopes take its mean, while the series takes the highest valence state and the lowest conduction one. Under biaxial strain the crystal is a film on the named plane with a free face, and under uniaxial stress a bar along the named direction with free sides, both by linear elasticity. Slopes are for the printed orientation under each equivalent plane or direction. The series takes at each sign the one that lowers the energy most, as if the defect could turn. Each charge is oriented and turned by itself, so the difference of two charges' printed slopes needn't be a level's.", "notes": ["At the charge +2: In the search this pair lay above its separated parts at every Fermi level, so it isn't bound, and would last only while they can't move."], "host_crystal": {"space_group": "F-43m", "a_b_c_Å": {"HSE06": [6.146, 6.146, 6.146], "DD-r²SCAN": [6.111, 6.111, 6.111], "r²SCAN": [6.114, 6.114, 6.114]}, "volume_per_atom_Å3": {"HSE06": 29.02, "DD-r²SCAN": 28.53, "r²SCAN": 28.57}, "bulk_modulus_GPa": {"HSE06": 48, "DD-r²SCAN": 51, "r²SCAN": 50}, "elastic_constants_in_HSE06_GPa": {"C11": 69, "C12": 37, "C44": 32}, "band_gap_eV": {"HSE06": 2.16, "DD-r²SCAN": 2.5, "r²SCAN": 1.8}, "gap_under_pressure_meV_per_GPa": {"HSE06": 109.3, "DD-r²SCAN": 105.5, "r²SCAN": 100.9, "G₀W₀": 112.7}, "dipole_to_add_per_unit_charge_for_the_conduction_band_in_HSE06_eV": [5.2, 5.2, 5.2, 0.0, 0.0, 0.0]}, "states": [{"charge": 2, "net_spin_μB": 0, "structure_in_HSE06": {"point_group_within_0.04_Å": "m", "in_words": "One H lies between the sites, with 1 Te at 1.67 Å. One Cl has 1 Zn at 2.31 Å and 1 Zn at 2.53 Å, and lies 0.39 Å from a site of Te, which in the perfect crystal has 4 neighbours at a mean 2.66 Å. The host's other largest moves are Zn by 0.83 Å, Zn by 0.50 Å, Zn by 0.50 Å and Te by 0.37 Å.", "nearest_atoms_Å": ["Cl 1.21 1.21 -0.20", "H -1.21 -1.21 0.20", "Te -2.16 -2.16 -0.79", "Zn 0.07 0.07 1.46", "Zn 2.75 2.75 1.09", "Zn 2.97 -0.69 -2.39", "Zn -0.69 2.97 -2.39"]}, "Bader_charges_and_volumes_in_HSE06": "H -0.24 e and 9.3 Å³; Cl -0.67 e and 34.7 Å³; the perfect host's Te -0.64 e and 41.0 Å³; the perfect host's Zn +0.64 e and 17.0 Å³", "elastic_dipole_eV": {"HSE06": [8.9, 8.9, 9.3, 0.8, 0.8, -0.2], "DD-r²SCAN": [8.5, 8.5, 8.7, 0.8, 0.8, -0.2], "r²SCAN": [8.2, 8.2, 8.4, 0.7, 0.7, -0.2]}, "relaxation_volume_Å3": {"HSE06": 30.5, "DD-r²SCAN": 27.1, "r²SCAN": 26.6}, "relaxation_volume_with_the_Fermi_level_at_the_conduction_band_Å3": {"HSE06": 65.5, "DD-r²SCAN": 60.9, "r²SCAN": 59.0}, "slopes_of_the_formation_energy": {"meV_per_%_of_biaxial_strain": {"(0 0 1)": {"HSE06": -80, "DD-r²SCAN": -76, "r²SCAN": -74}, "(0 1 0), (1 0 0)": {"HSE06": -86, "DD-r²SCAN": -80, "r²SCAN": -76}}, "meV_per_%_of_strain_under_uniaxial_stress": {"[1 1 0]": {"HSE06": -37, "DD-r²SCAN": -36, "r²SCAN": -35}, "[1 -1 0]": {"HSE06": -41, "DD-r²SCAN": -39, "r²SCAN": -39}, "[1 0 -1], [0 1 -1]": {"HSE06": -34, "DD-r²SCAN": -32, "r²SCAN": -31}, "[0 1 1], [1 0 1]": {"HSE06": -51, "DD-r²SCAN": -47, "r²SCAN": -45}}}}, {"charge": 0, "net_spin_μB": 0, "structure_in_HSE06": {"point_group_within_0.04_Å": "mm2", "in_words": "One H lies between the sites, with 2 Zn at 1.73 Å. One Cl has 2 Zn at 2.39 Å and 1 H at 2.68 Å, and lies 0.88 Å from a site of Te, which in the perfect crystal has 4 neighbours at a mean 2.66 Å. The host's other largest moves are Zn by 0.54 Å, Zn by 0.53 Å, Te by 0.32 Å and Te by 0.31 Å.", "nearest_atoms_Å": ["H 0.00 1.34 0.00", "Cl 0.00 -1.34 0.00", "Zn -1.22 1.39 -1.22", "Zn 1.22 1.39 1.22", "Zn -1.56 -2.25 1.56", "Zn 1.56 -2.26 -1.56", "Te -2.86 -0.34 -2.86", "Te 2.86 -0.34 2.86"]}, "Bader_charges_and_volumes_in_HSE06": "H -0.43 e and 9.2 Å³; Cl -0.70 e and 30.5 Å³", "elastic_dipole_eV": {"HSE06": [-2.7, 3.2, -2.7, 0.0, -2.4, 0.0], "DD-r²SCAN": [-3.0, 3.1, -3.0, 0.0, -2.5, 0.0], "r²SCAN": [-3.0, 3.0, -3.0, 0.0, -2.5, 0.0]}, "relaxation_volume_Å3": {"HSE06": -2.5, "DD-r²SCAN": -3.1, "r²SCAN": -3.2}, "slopes_of_the_formation_energy": {"meV_per_%_of_biaxial_strain": {"(0 0 1), (1 0 0)": {"HSE06": -34, "DD-r²SCAN": -34, "r²SCAN": -33}, "(0 1 0)": {"HSE06": 89, "DD-r²SCAN": 95, "r²SCAN": 93}}, "meV_per_%_of_strain_under_uniaxial_stress": {"[1 1 0], [1 -1 0], [0 1 1], [0 1 -1]": {"HSE06": -17, "DD-r²SCAN": -17, "r²SCAN": -16}, "[1 0 -1]": {"HSE06": 19, "DD-r²SCAN": 22, "r²SCAN": 22}, "[1 0 1]": {"HSE06": 68, "DD-r²SCAN": 72, "r²SCAN": 71}}}}], "levels": [{"transition": "(+2/0)", "above_the_valence_band_eV": {"HSE06": 0.47, "DD-r²SCAN": 0.43, "r²SCAN": 0.09}, "growth_of_its_distance_from_the_valence_band_meV_per_GPa": {"HSE06": -103, "DD-r²SCAN": -94, "r²SCAN": -93}, "growth_of_its_distance_from_the_conduction_band_meV_per_GPa": {"HSE06": 212, "DD-r²SCAN": 200, "r²SCAN": 194}}], "agreement_of_the_methods": "Each of the defect's volumes and slopes has 3 methods. Of the 16 that aren't close to zero, they agree on every sign, and their range is a median 8% of the largest size. They agree on the order of the charges' volumes.", "series_in_HSE06": {"hydrostatic_pressure": {"volume_change_%": [-1.5, 0.0, 1.5], "pressure_GPa": [0.74, 0.0, -0.69], "band_gap_eV": [2.236, 2.157, 2.08], "charge_+2": {"change_in_formation_energy_meV": [134, 0, -141], "the_same_at_the_conduction_band_meV": [291, 0, -295], "mean_distance_from_H_to_its_1_nearest_Te_Å": [1.671, 1.671, 1.67], "mean_distance_from_Cl_to_its_2_nearest_Zn_Å": [2.429, 2.422, 2.413]}, "charge_0": {"change_in_formation_energy_meV": [-13, 0, 8], "mean_distance_from_H_to_its_2_nearest_Zn_Å": [1.722, 1.729, 1.736], "mean_distance_from_Cl_to_its_2_nearest_Zn_Å": [2.385, 2.394, 2.401]}, "(+2/0)_above_the_valence_band_eV": [0.393, 0.467, 0.542]}, "biaxial_strain_on_(0 0 1)_unless_another_is_named": {"strain_%": [-2.0, -1.0, 0.0, 1.0, 2.0], "stress_GPa": [-1.42, -0.68, 0.0, 0.64, 1.24], "volume_change_per_unit_strain": 0.93, "band_gap_eV": [2.188, 2.176, 2.157, 2.056, 1.958], "rise_of_the_valence_top_beyond_its_mean_slope_meV": [60, 28, 0, 51, 98], "what_spin–orbit_coupling_would_add_to_that_rise_meV": [3, 1, 0, -24, -44], "charge_+2": {"plane": ["(0 0 1)", "(0 0 1)", null, "(0 1 0)", "(0 1 0)"], "change_in_formation_energy_meV": [258, 132, 0, 7, -9], "the_same_at_the_conduction_band_meV": [319, 169, 0, -195, -407], "mean_distance_from_H_to_its_1_nearest_Te_Å": [1.67, 1.67, 1.671, 1.67, 1.67], "mean_distance_from_Cl_to_its_2_nearest_Zn_Å": [2.411, 2.415, 2.422, 2.413, 2.407]}, "charge_0": {"plane": ["(0 1 0)", "(0 1 0)", null, "(0 0 1)", "(0 0 1)"], "change_in_formation_energy_meV": [-201, -95, 0, -35, -72], "mean_distance_from_H_to_its_2_nearest_Zn_Å": [1.712, 1.721, 1.729, 1.733, 1.738], "mean_distance_from_Cl_to_its_2_nearest_Zn_Å": [2.363, 2.378, 2.394, 2.393, 2.392]}, "(+2/0)_above_the_valence_band_eV": [0.238, 0.354, 0.467, 0.446, 0.435]}, "uniaxial_stress_along_[1 1 0]_unless_another_is_named": {"strain_%": [-1.0, 0.0, 1.0], "stress_GPa": [-0.67, 0.0, 0.64], "volume_change_per_unit_strain": 0.46, "band_gap_eV": [2.131, 2.157, 2.107], "rise_of_the_valence_top_beyond_its_mean_slope_meV": [48, 0, 25], "what_spin–orbit_coupling_would_add_to_that_rise_meV": [-22, 0, -3], "charge_+2": {"direction": ["[1 0 -1]", null, "[0 1 1]"], "change_in_formation_energy_meV": [128, 0, -7], "the_same_at_the_conduction_band_meV": [75, 0, -108], "mean_distance_from_H_to_its_1_nearest_Te_Å": [1.671, 1.671, 1.67], "mean_distance_from_Cl_to_its_2_nearest_Zn_Å": [2.426, 2.422, 2.417]}, "charge_0": {"direction": ["[1 0 1]", null, "[1 1 0]"], "change_in_formation_energy_meV": [-71, 0, -21], "mean_distance_from_H_to_its_2_nearest_Zn_Å": [1.725, 1.729, 1.73], "mean_distance_from_Cl_to_its_2_nearest_Zn_Å": [2.389, 2.394, 2.395]}, "(+2/0)_above_the_valence_band_eV": [0.367, 0.467, 0.46]}}, "run_times": ["HSE06 relaxation and search for lower states of the perfect supercell, in the DFT code (256 atoms): 156 s on one H200.", "HSE06 relaxation and search for lower states, in the DFT code, 2 runs (257 atoms): 174 to 178 s each on one H100.", "HSE06 relaxations and searches for lower states under strain of the perfect supercell, in the DFT code, 7 runs (256 atoms): 285 to 548 s each on one H200.", "HSE06 relaxations and searches for lower states under strain, in the DFT code, 2 runs (257 atoms): 1,405 to 1,434 s each on one H100.", "DD-r²SCAN relaxation and search for lower states of the perfect supercell, in the DFT code (256 atoms): 215 s on one H200.", "DD-r²SCAN relaxation and search for lower states, in the DFT code, 2 runs (257 atoms): 248 to 261 s each on one H100.", "r²SCAN relaxation and search for lower states of the perfect supercell, in the DFT code (256 atoms): 479 s on 32 vCPUs (AMD EPYC).", "r²SCAN relaxation and search for lower states, in the DFT code, 2 runs (257 atoms): 1,038 to 1,094 s each on 32 vCPUs (AMD EPYC 9755)."]}